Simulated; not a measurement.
{"formula": "Cs3LuSb2O6", "space_group": "P-3m1", "property": "Bader charges", "method": {"name": "r²SCAN, with Bader's analysis of the density", "program": "our DFT code", "known_error": "In our tests on over 100 crystals, our DFT code's and VASP's mean charges of an element differed by 0.01 e in the median, and by about 0.3 e at most, in perchlorates, where our DFT code's match a calculation with all the electrons."}, "notes": ["A Bader charge is not an oxidation state: in a salt it's usually smaller, and in an alloy it also counts how the atoms share the space.", "Our own script averages the atoms' charges, and gives any maximum of the density on a bond between two like atoms of a non-metal or metalloid to those atoms.", "The values leave out spin–orbit coupling.", "The remaining notes are on the crystal's structure and ground state.", "The gap in r²SCAN is typically 20 to 30% too narrow, by our tests."], "values": {"mean_charges_e": {"Cs": 0.82, "Lu": 2.27, "Sb": 1.71, "O": -1.36}, "mean_basin_volumes_Å3": {"Cs": 33.5, "Lu": 12.2, "Sb": 27.3, "O": 15.8}}, "structure": {"cell": {"a": 6.206, "c": 7.861}, "sites": [["Cs", "1a", 0, 0, 0], ["Cs", "2d", "1/3", "2/3", 0.3211], ["Lu", "1b", 0, 0, 0.5], ["Sb", "2d", "1/3", "2/3", 0.7747], ["O", "6i", 0.172, 0.828, 0.663]], "relaxed_in": "r²SCAN", "starting_structure": "a guess, made by putting other elements into another crystal's structure, and relaxing or resizing it with learned potentials"}, "ground_state": {"method": "r²SCAN", "program": "our DFT code", "energy_above_hull_meV_per_atom": 0, "magnetic_order": "none"}, "run_times": {"this_property": ["Our DFT code, r²SCAN single point with Bader charges (12 atoms, 144 k-points): 22 s on 4 vCPUs (Intel Xeon)."]}}